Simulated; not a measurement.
{"material": "4H SiC(11-20) on F-43m BN(100)", "family": "junctions of semiconductors and insulators", "design": {"substrate": "BN F-43m", "film": "SiC 4H", "fit": 1}, "method": "One abrupt interface between two stoichiometric slabs in vacuum, at 0 K, with the film strained to the substrate. Indices are on the axes of each space group's standard setting. Each crystal was relaxed beforehand in r²SCAN+rVV10 in VASP. The learned potential PET-MAD ranked its faces and endings, and with D3 chose the arrangement, and but for magnetic metals and some other magnets set the film's thinning and inner displacements and each slab's far face, which DFT holds as they are. r²SCAN+rVV10 in our DFT code (PAW, 480 eV, dipole correction) relaxed up to 6 Å on each side of the interface, and the same atoms of each slab alone, for up to three pairs of endings. The values are those of the pair with the highest work of separation less the cost of its two cuts, which is the potential's less what the bare slabs gain in DFT. Band edges are those of the unstrained bulk crystals in HSE06, plus any spin–orbit shift from r²SCAN in VASP, lined up by the atoms' potentials in each slab's middle, and followed to the interface along any field there.", "check_against_measurements": {"summary": "The valence offsets were compared with published measurements on 103 pairs, whatever face was measured, and the conduction offsets on 40, many of them derived from measured gaps. They were 0.91 and 0.93 eV off (root mean square). Half of the valence offsets were within 0.38 eV, but 19 missed by over 1 eV, and the worst by 3.9 eV. Sorted afterwards, those with a face that is said to be made neutral by a partly filled plane, or with a warning of a field, did no better than predicting no change, and those with a gap of over 6 eV were about 1.2 eV off. The work and the dipole are unchecked. About a fifth of the library was added after this comparison: most of its magnets, ordered alloys and semimetals, every crystal of over 24 atoms, and those with Pr, Nd or a noble gas.", "properties": {"valence offset": {"bar": "missed, with a mean error in a change of 0.92 eV, against a bar of 0.35 and 1.76 for predicting no change", "least_change_taken_as_resolved": "0.95 eV"}, "conduction offset": {"bar": "missed, with a mean error in a change of 0.70 eV, against a bar of 0.35 and 1.42 for predicting no change", "least_change_taken_as_resolved": "0.95 eV"}}}, "known_limit": "Our DFT code often warns that a k-mesh, which is shifted off Γ, lacks the crystal's symmetry. For 107 bulk crystals with that warning, the HSE06 gaps were within 0.1 eV of VASP's. Its effect on the slabs is untested.", "warnings": ["Nothing tests how far the two crystals would react in time, or whether this interface could be grown. Other faces, endings or oxygen contents can give very different values."], "caution": "Some of these results are doubtful; see the notes after them.", "substrate": {"formula": "BN", "space_group": "F-43m", "lattice_lengths_A": [3.611, 3.611, 3.611], "face": "(100)", "cells_in_the_ending": 2, "outer_planes_before_relaxing": "B, N₂ at 0.9 Å, B₂ at 1.8 Å, N₂ at 2.7 Å", "on_the_relaxed_bare_face": "each element's outermost atom lies at a depth of 0.0 Å for B and 0.4 Å for N", "hse06_gap_eV": 5.79, "r2scan_rvv10_gap_without_spin_orbit_coupling_eV": 4.96, "spin_orbit_coupling_included": false, "bare_ionisation_energy_eV": 6.31, "bare_electron_affinity_eV": 0.52}, "film": {"formula": "SiC", "space_group": "P6_3mc (4H)", "lattice_lengths_A": [3.074, 3.074, 10.063], "face": "(11-20)", "cells_in_the_ending": 1, "outer_planes_before_relaxing": "Si₄C₄, Si₄C₄ at 1.5 Å", "on_the_relaxed_bare_face": "each element's outermost atom lies at a depth of 0.0 Å for C and 0.2 Å for Si", "note": "The lattice lengths are the unstrained crystal's, and the bare levels the strained film's.", "hse06_gap_eV": 3.14, "r2scan_rvv10_gap_without_spin_orbit_coupling_eV": 2.57, "spin_orbit_coupling_included": false, "bare_ionisation_energy_eV": 6.5, "bare_electron_affinity_eV": 3.35}, "fit": "1 cell of SiC(11-20) on 8 of BN(100), with [1-100] along [01-1], in 52.1 Å² and 224 atoms; the film is strained by +1.5% and −4.1% in the plane and +1.0% along its normal", "values": {"valence_offset_eV": 0.21, "conduction_offset_eV": -2.44, "work_of_separation_J_per_m2": 4.06, "shortest_distance_across_A": 1.48, "interface_dipole_eV": 0.4, "alignment": "straddling (type I), with the lower conduction edge in SiC and the higher valence edge in SiC"}, "standard_errors": {}, "definitions": {"valence_offset_eV": "The film's valence edge less the substrate's.", "conduction_offset_eV": "The film's conduction edge less the substrate's.", "work_of_separation_J_per_m2": "The energy to part the interface into two relaxed slabs, with the film still strained.", "shortest_distance_across_A": "The shortest distance between an atom of the substrate and one of the film.", "interface_dipole_eV": "How far joining raises the film's levels against the substrate's, from where a common vacuum level puts them."}, "search": ["the learned potential PET-MAD, with D3's dispersion, relaxed 32 placings of 2 pairs of endings, and has a work of separation of 4.19 J/m² for this one", "BN(100) is made neutral by a partly filled outer plane, and ends, before relaxing and in 2 cells of its face, in B, N₂ at 0.9 Å, B₂ at 1.8 Å, N₂ at 2.7 Å", "SiC ends, before relaxing and in one cell of its face, in Si₄C₄, Si₄C₄ at 1.5 Å"], "other_endings": ["in the same DFT with BN ending in N, B₂ at 0.9 Å, N₂ at 1.8 Å, B₂ at 2.7 Å, which ranks 0.29 J/m² behind: valence offset +1.95 eV, conduction offset −0.70 eV, dipole −1.76 eV and work of separation 3.79 J/m², with a bare ionisation energy of 10.21 eV for BN and Si–N nearest across (its joined cell's furthest atom, of N, moved 0.31 Å; less sure, for states deep in a bare slab's gap)"], "bonding": "shortest distance across 1.48 Å (C–B, the film's atom first); contacts within 1.17 times their covalent radii and 0.7 Å of both atoms' shortest: C–B 7.7 per nm² at 1.48–1.52 Å, Si–N 7.7 per nm² at 1.93–2.00 Å", "structure": {"cell_A": [[0.0, 5.106, 0.0], [-10.212, 0.0, 0.0], [0.0, 0.0, 46.08]], "symbols": "B N N B B N N B B N N B B N N B B N N B B N N B B N N B B N N B B N N B B N N B B N N B B N N B B N N B B N N B B N N B B N N B B N N B B N N B B N N B B N N B B N N B B N N B B N N B B N N B B N N B B N N B B N N B B N N B B N N B B N N B B N N B B N N B Si Si Si Si C C C C Si Si Si Si C C C C Si Si Si Si C C C C Si Si Si Si C C C C Si Si Si Si C C C C Si Si Si Si C C C C Si Si Si Si C C C C Si Si Si Si C C C C Si Si Si Si C C C C Si Si Si Si C C C C Si Si Si Si C C C C Si Si Si Si C C C C", "substrate_atoms": 128, "positions_from_the_learned_potential_A": [[-5.11, 0.0, 7.04], [-5.11, 3.84, 7.42], [-5.11, 1.27, 7.42], [-6.38, 3.83, 8.33], [-6.38, 1.28, 8.33], [-6.37, 2.55, 9.24], [-3.84, 2.55, 9.23], [-5.11, 0.0, 10.14], [-5.11, 2.55, 10.14], [-5.11, 3.83, 11.03], [-5.11, 1.28, 11.03], [-6.38, 3.83, 11.93], [-6.38, 1.28, 11.93], [-6.38, 2.55, 12.84], [-3.83, 2.55, 12.84], [-5.11, 0.0, 13.74], [-5.11, 2.55, 13.74], [-5.11, 3.83, 14.64], [-5.11, 1.28, 14.64], [-3.83, 1.28, 15.54], [-6.38, 1.28, 15.54], [-6.38, 2.55, 16.45], [-3.83, 2.55, 16.45], [-5.11, 0.01, 17.34], [-5.1, 2.56, 17.34], [-5.11, 3.84, 18.24], [-5.11, 1.29, 18.24], [-3.83, 1.28, 19.14], [-6.38, 1.32, 19.15], [-6.35, 2.61, 20.13], [-3.84, 2.5, 20.02], [-5.02, 2.72, 20.75], [-7.66, 2.55, 7.04], [-7.66, 1.29, 7.42], [-7.66, 3.82, 7.42], [-8.94, 1.28, 8.33], [-8.93, 3.83, 8.33], [-8.92, 5.11, 9.24], [-6.4, 5.11, 9.23], [-7.66, 2.55, 10.14], [-7.66, 0.0, 10.14], [-7.66, 1.28, 11.03], [-7.66, 3.83, 11.03], [-8.94, 1.28, 11.93], [-8.94, 3.83, 11.93], [-8.94, 0.0, 12.84], [-6.38, 0.0, 12.84], [-7.66, 2.55, 13.74], [-7.66, 0.0, 13.74], [-7.66, 1.28, 14.64], [-7.66, 3.83, 14.64], [-6.38, 3.83, 15.54], [-8.94, 3.83, 15.54], [-8.94, 0.0, 16.45], [-6.38, 0.0, 16.45], [-7.66, 2.57, 17.34], [-7.66, 0.01, 17.35], [-7.66, 1.31, 18.24], [-7.65, 3.84, 18.24], [-6.37, 3.89, 19.14], [-8.93, 3.83, 19.14], [-8.89, 0.02, 20.05], [-6.36, 0.07, 19.98], [-7.57, 0.09, 20.7], [-0.0, 0.0, 7.04], [-0.0, 3.84, 7.42], [-0.0, 1.27, 7.42], [-1.28, 3.83, 8.33], [-1.28, 1.28, 8.33], [-1.26, 2.55, 9.24], [-8.95, 2.55, 9.23], [-10.21, 0.0, 10.14], [-10.21, 2.55, 10.14], [-10.21, 3.83, 11.03], [-10.21, 1.28, 11.03], [-1.28, 3.83, 11.93], [-1.28, 1.28, 11.93], [-1.28, 2.55, 12.84], [-8.94, 2.55, 12.84], [-10.21, 0.0, 13.74], [-10.21, 2.55, 13.74], [-10.21, 3.83, 14.64], [-10.21, 1.28, 14.64], [-8.94, 1.28, 15.54], [-1.28, 1.28, 15.54], [-1.28, 2.55, 16.45], [-8.94, 2.55, 16.45], [-0.0, 5.1, 17.34], [-10.21, 2.55, 17.34], [-0.0, 3.81, 18.24], [-10.21, 1.27, 18.24], [-8.93, 1.31, 19.14], [-1.26, 1.21, 19.14], [-1.24, 2.49, 20.13], [-8.95, 2.6, 20.01], [-10.12, 2.39, 20.75], [-2.56, 2.55, 7.04], [-2.55, 1.29, 7.42], [-2.55, 3.82, 7.42], [-3.83, 1.28, 8.33], [-3.83, 3.83, 8.33], [-3.82, 5.11, 9.24], [-1.29, 5.11, 9.23], [-2.55, 2.55, 10.14], [-2.55, 0.0, 10.14], [-2.55, 1.28, 11.03], [-2.55, 3.83, 11.03], [-3.83, 1.28, 11.93], [-3.83, 3.83, 11.93], [-3.83, 0.0, 12.84], [-1.28, 0.0, 12.84], [-2.55, 2.55, 13.74], [-2.55, 0.0, 13.74], [-2.55, 1.28, 14.64], [-2.55, 3.83, 14.64], [-1.28, 3.83, 15.54], [-3.83, 3.83, 15.54], [-3.83, 0.0, 16.45], [-1.28, 0.0, 16.45], [-2.55, 2.54, 17.34], [-2.55, 5.09, 17.35], [-2.55, 1.26, 18.24], [-2.55, 3.8, 18.24], [-1.27, 3.79, 19.15], [-3.83, 3.8, 19.14], [-3.79, 5.09, 20.05], [-1.25, 5.03, 19.98], [-2.46, 5.02, 20.7], [-9.45, 2.75, 38.8], [-4.34, 2.36, 38.8], [-6.92, 0.99, 38.78], [-1.81, 4.11, 38.77], [-7.72, 2.54, 39.04], [-2.61, 2.57, 39.04], [-5.18, 0.81, 38.97], [-0.08, 4.3, 38.97], [-9.6, 0.04, 37.49], [-4.49, 5.07, 37.49], [-7.04, 3.36, 37.51], [-1.93, 1.75, 37.51], [-7.71, 5.08, 37.46], [-2.6, 0.03, 37.46], [-5.14, 3.36, 37.46], [-0.04, 1.75, 37.46], [-9.58, 2.58, 35.89], [-4.48, 2.53, 35.89], [-7.03, 0.82, 35.89], [-1.92, 4.29, 35.89], [-7.69, 2.55, 35.91], [-2.58, 2.56, 35.91], [-5.13, 0.79, 35.9], [-0.02, 4.32, 35.9], [-9.59, 0.02, 34.35], [-4.48, 5.09, 34.35], [-7.03, 3.37, 34.36], [-1.93, 1.74, 34.36], [-7.69, 5.1, 34.35], [-2.58, 0.01, 34.35], [-5.13, 3.36, 34.35], [-0.02, 1.75, 34.35], [-9.59, 2.57, 32.8], [-4.48, 2.54, 32.8], [-7.03, 0.83, 32.8], [-1.93, 4.28, 32.8], [-7.69, 2.55, 32.8], [-2.58, 2.55, 32.8], [-5.13, 0.81, 32.8], [-0.02, 4.3, 32.8], [-9.59, 0.02, 31.25], [-4.48, 5.09, 31.25], [-7.03, 3.38, 31.25], [-1.93, 1.73, 31.25], [-7.69, 0.0, 31.25], [-2.58, 0.0, 31.25], [-5.13, 3.36, 31.25], [-0.02, 1.74, 31.25], [-9.59, 2.57, 29.7], [-4.48, 2.54, 29.7], [-7.03, 0.83, 29.7], [-1.93, 4.28, 29.7], [-7.69, 2.55, 29.7], [-2.58, 2.55, 29.7], [-5.13, 0.81, 29.7], [-0.02, 4.3, 29.7], [-9.59, 0.02, 28.15], [-4.48, 5.09, 28.15], [-7.03, 3.38, 28.15], [-1.93, 1.73, 28.15], [-7.69, 0.0, 28.15], [-2.58, 0.0, 28.15], [-5.13, 3.36, 28.15], [-0.02, 1.74, 28.15], [-9.58, 2.57, 26.61], [-4.48, 2.54, 26.61], [-7.03, 0.81, 26.61], [-1.92, 4.3, 26.61], [-7.69, 2.54, 26.59], [-2.58, 2.57, 26.59], [-5.13, 0.81, 26.58], [-0.02, 4.3, 26.58], [-9.58, 0.01, 25.03], [-4.47, 5.1, 25.03], [-7.02, 3.34, 25.04], [-1.92, 1.77, 25.04], [-7.68, 5.07, 25.08], [-2.58, 0.04, 25.08], [-5.12, 3.37, 25.07], [-0.02, 1.74, 25.07], [-9.57, 2.55, 23.54], [-4.46, 2.55, 23.54], [-7.01, 0.75, 23.55], [-1.9, 4.36, 23.55], [-7.69, 2.46, 23.47], [-2.59, 2.66, 23.47], [-5.14, 0.84, 23.44], [-0.04, 4.27, 23.44], [-9.57, 0.04, 21.86], [-4.46, 5.07, 21.86], [-6.99, 3.25, 21.94], [-1.89, 1.87, 21.93], [-7.76, 4.95, 22.15], [-2.65, 0.16, 22.15], [-5.16, 3.42, 22.1], [-0.06, 1.69, 22.1]], "relaxed_positions_A": [[-5.11, 0.0, 7.04], [-5.11, 3.84, 7.42], [-5.11, 1.27, 7.42], [-6.38, 3.83, 8.33], [-6.38, 1.28, 8.33], [-6.37, 2.55, 9.24], [-3.84, 2.55, 9.23], [-5.11, 0.0, 10.14], [-5.11, 2.55, 10.14], [-5.11, 3.83, 11.03], [-5.11, 1.28, 11.03], [-6.38, 3.83, 11.93], [-6.38, 1.28, 11.93], [-6.38, 2.55, 12.84], [-3.83, 2.55, 12.84], [-5.11, 0.0, 13.74], [-5.11, 2.55, 13.74], [-5.11, 3.83, 14.64], [-5.11, 1.28, 14.64], [-3.83, 1.28, 15.54], [-6.38, 1.28, 15.54], [-6.38, 2.55, 16.45], [-3.83, 2.55, 16.45], [-5.11, 0.01, 17.35], [-5.11, 2.56, 17.34], [-5.11, 3.84, 18.25], [-5.11, 1.29, 18.25], [-3.83, 1.28, 19.15], [-6.38, 1.32, 19.16], [-6.35, 2.61, 20.13], [-3.83, 2.5, 20.05], [-5.03, 2.72, 20.76], [-7.66, 2.55, 7.04], [-7.66, 1.29, 7.42], [-7.66, 3.82, 7.42], [-8.94, 1.28, 8.33], [-8.93, 3.83, 8.33], [-8.92, 5.11, 9.24], [-6.4, 5.11, 9.23], [-7.66, 2.55, 10.14], [-7.66, 0.0, 10.14], [-7.66, 1.28, 11.03], [-7.66, 3.83, 11.03], [-8.94, 1.28, 11.93], [-8.94, 3.83, 11.93], [-8.94, 0.0, 12.84], [-6.38, 0.0, 12.84], [-7.66, 2.55, 13.74], [-7.66, 0.0, 13.74], [-7.66, 1.28, 14.64], [-7.66, 3.83, 14.64], [-6.38, 3.83, 15.54], [-8.94, 3.83, 15.54], [-8.94, 0.0, 16.45], [-6.38, 0.0, 16.45], [-7.66, 2.56, 17.35], [-7.66, 0.01, 17.35], [-7.66, 1.31, 18.25], [-7.65, 3.84, 18.25], [-6.37, 3.9, 19.15], [-8.94, 3.83, 19.15], [-8.89, 0.02, 20.04], [-6.35, 0.08, 20.02], [-7.58, 0.09, 20.71], [-0.0, 0.0, 7.04], [-0.0, 3.84, 7.42], [-0.0, 1.27, 7.42], [-1.28, 3.83, 8.33], [-1.28, 1.28, 8.33], [-1.26, 2.55, 9.24], [-8.95, 2.55, 9.23], [-10.21, 0.0, 10.14], [-10.21, 2.55, 10.14], [-10.21, 3.83, 11.03], [-10.21, 1.28, 11.03], [-1.28, 3.83, 11.93], [-1.28, 1.28, 11.93], [-1.28, 2.55, 12.84], [-8.94, 2.55, 12.84], [-10.21, 0.0, 13.74], [-10.21, 2.55, 13.74], [-10.21, 3.83, 14.64], [-10.21, 1.28, 14.64], [-8.94, 1.28, 15.54], [-1.28, 1.28, 15.54], [-1.28, 2.55, 16.45], [-8.94, 2.55, 16.45], [-0.0, 5.1, 17.35], [-10.21, 2.55, 17.34], [-0.01, 3.82, 18.25], [-10.21, 1.27, 18.25], [-8.93, 1.31, 19.15], [-1.27, 1.21, 19.15], [-1.24, 2.49, 20.13], [-8.93, 2.61, 20.05], [-10.12, 2.38, 20.76], [-2.56, 2.55, 7.04], [-2.55, 1.29, 7.42], [-2.55, 3.82, 7.42], [-3.83, 1.28, 8.33], [-3.83, 3.83, 8.33], [-3.82, 5.11, 9.24], [-1.29, 5.11, 9.23], [-2.55, 2.55, 10.14], [-2.55, 0.0, 10.14], [-2.55, 1.28, 11.03], [-2.55, 3.83, 11.03], [-3.83, 1.28, 11.93], [-3.83, 3.83, 11.93], [-3.83, 0.0, 12.84], [-1.28, 0.0, 12.84], [-2.55, 2.55, 13.74], [-2.55, 0.0, 13.74], [-2.55, 1.28, 14.64], [-2.55, 3.83, 14.64], [-1.28, 3.83, 15.54], [-3.83, 3.83, 15.54], [-3.83, 0.0, 16.45], [-1.28, 0.0, 16.45], [-2.55, 2.53, 17.35], [-2.55, 5.09, 17.35], [-2.55, 1.26, 18.25], [-2.56, 3.79, 18.25], [-1.28, 3.79, 19.16], [-3.83, 3.79, 19.15], [-3.79, 5.08, 20.04], [-1.25, 5.02, 20.02], [-2.48, 5.02, 20.7], [-9.5, 2.75, 38.79], [-4.39, 2.35, 38.8], [-6.96, 0.99, 38.77], [-1.86, 4.11, 38.77], [-7.76, 2.54, 39.04], [-2.66, 2.57, 39.04], [-5.23, 0.81, 38.97], [-0.12, 4.29, 38.96], [-9.64, 0.03, 37.49], [-4.53, 5.07, 37.49], [-7.08, 3.36, 37.51], [-1.98, 1.74, 37.51], [-7.75, 5.08, 37.46], [-2.64, 0.03, 37.46], [-5.19, 3.36, 37.46], [-0.08, 1.75, 37.46], [-9.63, 2.58, 35.89], [-4.52, 2.52, 35.89], [-7.08, 0.82, 35.88], [-1.97, 4.29, 35.88], [-7.73, 2.55, 35.91], [-2.62, 2.56, 35.91], [-5.17, 0.79, 35.9], [-0.07, 4.31, 35.9], [-9.63, 0.02, 34.35], [-4.53, 5.09, 34.35], [-7.08, 3.37, 34.36], [-1.97, 1.73, 34.36], [-7.74, 5.1, 34.35], [-2.63, 0.01, 34.35], [-5.17, 3.36, 34.35], [-0.07, 1.75, 34.35], [-9.63, 2.57, 32.8], [-4.52, 2.54, 32.8], [-7.08, 0.82, 32.8], [-1.97, 4.28, 32.8], [-7.73, 2.55, 32.8], [-2.63, 2.55, 32.8], [-5.17, 0.81, 32.8], [-0.07, 4.3, 32.8], [-9.63, 0.01, 31.25], [-4.52, 5.09, 31.25], [-7.08, 3.38, 31.25], [-1.97, 1.73, 31.25], [-7.73, 0.0, 31.25], [-2.63, -0.0, 31.25], [-5.17, 3.36, 31.25], [-0.07, 1.74, 31.25], [-9.63, 2.57, 29.7], [-4.52, 2.54, 29.7], [-7.08, 0.82, 29.7], [-1.97, 4.28, 29.7], [-7.73, 2.55, 29.7], [-2.63, 2.55, 29.7], [-5.17, 0.81, 29.7], [-0.07, 4.3, 29.7], [-9.63, 0.01, 28.15], [-4.52, 5.09, 28.15], [-7.08, 3.38, 28.15], [-1.97, 1.73, 28.14], [-7.73, 0.0, 28.15], [-2.63, -0.0, 28.15], [-5.17, 3.36, 28.15], [-0.07, 1.74, 28.15], [-9.63, 2.56, 26.6], [-4.52, 2.54, 26.6], [-7.08, 0.81, 26.6], [-1.97, 4.3, 26.6], [-7.73, 2.54, 26.59], [-2.62, 2.57, 26.59], [-5.18, 0.81, 26.58], [-0.07, 4.29, 26.58], [-9.63, 0.0, 25.01], [-4.52, 5.1, 25.01], [-7.07, 3.34, 25.03], [-1.96, 1.77, 25.03], [-7.73, 5.06, 25.08], [-2.62, 0.05, 25.08], [-5.17, 3.37, 25.07], [-0.06, 1.73, 25.07], [-9.62, 2.55, 23.53], [-4.51, 2.56, 23.53], [-7.06, 0.75, 23.54], [-1.96, 4.36, 23.54], [-7.74, 2.45, 23.46], [-2.63, 2.65, 23.46], [-5.19, 0.84, 23.42], [-0.09, 4.27, 23.42], [-9.62, 0.04, 21.83], [-4.52, 5.07, 21.83], [-7.03, 3.23, 21.91], [-1.92, 1.87, 21.9], [-7.8, 4.94, 22.15], [-2.7, 0.16, 22.15], [-5.2, 3.41, 22.1], [-0.09, 1.69, 22.09]], "largest_force_eV_per_A": 0.188}, "notes_on_the_results": {"warnings": ["BN's bare levels, and so the dipole, are those of its partly filled plane, and may be far from a real surface's. So may the line-up, where the crystals hardly bond."]}, "run_times": ["structure search with the learned potential PET-MAD and D3 (224 atoms): 957 s on 16 vCPUs (AMD EPYC).", "r²SCAN+rVV10 potentials and edges of a bulk crystal in our DFT code, 2 runs (2 to 8 atoms): 5 to 9 s each on 16 vCPUs (AMD EPYC).", "HSE06 band edges of a bulk crystal in our DFT code, 2 runs (2 to 8 atoms): 6 s each on 16 vCPUs (AMD EPYC).", "r²SCAN+rVV10 relaxation of a slab in our DFT code, 5 runs (96 to 224 atoms): 39 to 1,099 s each on 16 vCPUs (AMD EPYC, Intel Xeon).", "r²SCAN+rVV10 single point of a slab in our DFT code, 5 runs (96 to 224 atoms): 20 to 91 s each on 16 vCPUs (AMD EPYC)."]}